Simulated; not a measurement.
{"reaction": "SiH2Cl2 + Si2H6 → SiH3SiH2Cl + SiH3Cl", "what": "Silylation in the gas: Cl on Si changes places with SiH3 on the Si of Si2H6.", "about": "One reaction of two uncharged molecules in the gas. The first is a precursor for atomic layer or chemical vapour deposition, a fragment of one or the product of its earlier exchanges, and the other a co-reactant, etchant, by-product or radical that it may meet. Such reactions run where doses overlap, and are only analogues of those on a surface. The reaction was listed by rule, so the same pair may react faster in another way, and its molecules may never have been made. Each is taken as a monomer, though some, such as BH3 and many of Al's, dimerise. Formulas show which atoms are joined, and no multiple bonds.", "method": {"program": "PySCF 2.15.1, in Gaussian basis sets with density fitting. Elements beyond Kr have scalar-relativistic core potentials, and lighter ones no relativity.", "search": "The learned potential OrbMol-v2 searched each molecule's shapes, conformers and spins. It sought the path from random guesses with the bonds half made, and by drawing the free molecules together, and followed each saddle down on both sides. Isomers of one complex are taken to interconvert freely.", "structures": "The lowest few forms of each molecule and the lowest path's saddles were relaxed in ωB97X-D3(BJ), in def2-TZVP with def2-SVP on C and H. So were that path's intermediates, and the reactants' complex and the deepest one where the potential binds them by over 34 kJ/mol, in one whole spin. That functional also gave the harmonic vibrations (by finite differences), the dipoles, the Mayer bond orders and the Hirshfeld charges, whose free atoms are spherical, spin-restricted Hartree–Fock ones.", "energies": "Single points on those structures in def2-TZVPD, with no counterpoise correction. ωB97M-V is the main method, and each molecule has the spin that is lowest in it. Open shells are unrestricted, and so is a singlet saddle, pair's complex or molecule with a partly filled d shell, where ωB97X-D3(BJ) finds that lower. Those states were tested for stability only in that functional, from which the others start. The d⁰ molecules of Cr, Ru and Os were tested too, unless a doubt says otherwise, but are taken as open shells only where all four functionals prefer that by 8 kJ/mol or more, since exact exchange favours it. Other singlet molecules are restricted and untested. r²SCAN has no exact exchange, and usually puts barriers too low. Spin–orbit coupling is left out, but for the levels of free O, OH and halogen atoms, which are from separate first-order PBE0 runs in our DFT code.", "CCSD(T)": "On restricted Hartree–Fock orbitals with a frozen core, in def2-TZVPP, plus MP2's change on going to def2-QZVPP. It isn't extrapolated to a complete basis. Transition metals' outer s and p shells, and the d shells of Ga to Br and In to I, are correlated in these valence bases with no counterpoise correction, which overbinds their saddles and complexes (by up to 26 kJ/mol, or 39%, in a few tests in MP2).", "thermal_terms": "Ideal gases at 1 bar, of rigid rotors with unscaled harmonic vibrations, each in one conformer. The entropy of modes under about 100 cm⁻¹ is damped by Grimme's formula. All the methods share these terms.", "rates": "Transition-state theory from the free reactants over each saddle, with Eckart's tunnelling. That is in series with their meeting, as hard spheres 5 Å across, and with the products' parting, by detailed balance with such a meeting (or for a single product, with its falling apart at kT/h). They're forward rates, in the limit of high pressure, with any complex in a steady state. An error of 10 kJ/mol changes one eightfold at 300 °C. The shared entropies' error can be tenfold too, and isn't in the spread."}, "known_errors": ["Against measurements on small molecules, ωB97M-V missed three of our five marks. Its reaction enthalpies are off by 7 kJ/mol on average (8%) in 27 cases with no transition metal, which passed, and by 20 (24%) in 14 with one, which missed. Its 16 rates of abstraction are off threefold on average, which passed. Its 12 other rates are off twentyfold, and their changes between like cases by 106%, which missed. The worst are its only two of transition metals: Ti(NMe2)4 with NH3 is ten million times too slow, for no known reason, and Fe(CO)4 with H2, which changes spin, 20,000 times too fast. Its 20 activation energies are off by 7 kJ/mol (42%), which missed. In that order CCSD(T), which lacks that Ti case, is off by 6%, 16%, elevenfold, eightfold and 21%. Four more cases have no calculated rate. Nearly all the rates are of silanes and germanes, and none is of Mo, W, Ru, Rh or Ir, nor of an exchange between centres, a silylation, an addition to an oxo or a transfer of O.", "In 47 random cases with a rate, most of them small, a separate search from other random starts gave one over ten times higher in 1 (2%), by 300,000 times, and over ten times lower in 2.", "DFT refines only the potential's lowest saddle for a stage, unless that fails. "], "molecules": {"SiH2Cl2": {"spin": "singlet", "reacting_bonds": ["Si–Cl 2.04 Å, order 1.18"], "charges_e": ["Si +0.35"], "dipole_D": 1.23, "symmetry_number": 2}, "Si2H6": {"spin": "singlet", "reacting_bonds": ["Si–Si 2.33 Å, order 0.95"], "charges_e": ["Si +0.20"], "dipole_D": 0.0, "symmetry_number": 6}, "SiH3SiH2Cl": {"spin": "singlet", "reacting_bonds": ["Si–Si 2.33 Å, order 0.94"], "charges_e": ["Si +0.25"], "dipole_D": 1.44, "symmetry_number": 1}, "SiH3Cl": {"spin": "singlet", "reacting_bonds": ["Si–Cl 2.05 Å, order 1.13"], "charges_e": ["Si +0.34"], "dipole_D": 1.34, "symmetry_number": 3}}, "reaction_enthalpy_at_298_K_kJ_mol": {"ωB97M-V": 8.7, "PW6B95-D3(BJ)": 8.4, "PBE0-D3(BJ)": 8.8, "r²SCAN-D4": 10.2, "CCSD(T)": 8.9, "range": "1.8 kJ/mol, 20% of their mean size", "signs": "agree"}, "of_which_zero_point_kJ_mol": 0.6, "reaction_entropy_at_298_K_J_mol_K": 11.5, "ωB97M-V_reaction_free_energy_at_1_bar_kJ_mol": {"100 °C": 4.6, "200 °C": 3.8, "300 °C": 3.0, "400 °C": 2.2}, "paths": [{"whole_spin": "singlet", "tries": 192, "path": "The lowest found. A lower one may exist.", "stages": [{"saddle_between": "the reactants' complex and the products' complex, by descents in DFT", "imaginary_mode_cm-1": "244i", "enthalpy_over_the_free_reactants_at_298_K_kJ_mol": {"ωB97M-V": 226.9, "PW6B95-D3(BJ)": 207.0, "PBE0-D3(BJ)": 205.4, "r²SCAN-D4": 213.8, "CCSD(T)": 245.4, "range": "40.0 kJ/mol, 18% of their mean size", "signs": "agree"}, "of_which_zero_point_kJ_mol": 8.2, "entropy_at_298_K_J_mol_K": -165.9, "parting": ["Si–Cl 2.36 Å, order 0.60", "Si–Si 2.51 Å, order 0.54"], "forming": ["Si–Si 2.53 Å, order 0.52", "Si–Cl 2.50 Å, order 0.45"], "other_bonds_between_the_two": ["Si–Si 2.71 Å, order 0.34"], "charge_on_the_first_reactants_atoms_e": -0.18, "structure_Å": "Cl 0.00 0.00 0.00; Si -1.98 -0.79 0.21; H -1.64 -2.18 0.53; H -2.46 -0.46 -1.14; Cl -4.21 -1.21 0.85; Si -3.58 1.20 1.10; H -2.76 2.39 1.53; H -4.80 1.28 1.92; H -3.73 1.35 -0.35; Si -1.70 0.29 2.48; H -1.18 -1.07 2.77; H -2.82 0.53 3.42; H -0.68 1.34 2.57"}]}], "rates": {"°C": [100, 200, 300, 400], "log10_rate_constant_cm3_per_molecule_and_s": {"ωB97M-V": [-46.9, -40.0, -35.5, -32.3], "PW6B95-D3(BJ)": [-44.1, -37.8, -33.6, -30.7], "PBE0-D3(BJ)": [-43.8, -37.6, -33.5, -30.6], "r²SCAN-D4": [-45.0, -38.5, -34.3, -31.2], "CCSD(T)": [-49.4, -42.0, -37.1, -33.7], "range": [5.6, 4.4, 3.6, 3.1]}, "ωB97M-V_log10_chance_per_collision": [-37.4, -30.6, -26.1, -22.9], "ωB97M-V_limited_at_300_°C_by": "a saddle", "ωB97M-V_tunnelling_factor_at_the_highest_saddle": [1.0, 1.0, 1.0, 1.0]}, "run_times": ["search over shapes, conformers and spins, with the learned potential OrbMol-v2, 4 runs (5 to 8 atoms): 12 to 16 s each on 4 vCPUs (AMD EPYC, Intel Xeon).", "ωB97X-D3(BJ) relaxations and vibrations, and single points in four functionals, in PySCF, 4 runs (5 to 8 atoms): 37 to 114 s each on 4 vCPUs (AMD EPYC, Intel Xeon).", "search for a reaction's path, with the learned potential OrbMol-v2, 2 runs (13 atoms): 304 to 326 s each on 16 vCPUs (AMD EPYC, Intel Xeon).", "ωB97X-D3(BJ) saddle search and vibrations, and single points in four functionals, in PySCF (13 atoms): 1,198 s on 8 vCPUs (AMD EPYC).", "CCSD(T) in a triple-zeta basis, and MP2 in that and a quadruple-zeta one, in PySCF (13 atoms): 907 s on 16 vCPUs (AMD EPYC).", "CCSD(T) in a triple-zeta basis, and MP2 in that and a quadruple-zeta one, in PySCF, 4 runs (5 to 8 atoms): 24 to 179 s each on 4 vCPUs (AMD EPYC)."]}